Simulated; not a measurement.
{"property": "nucleation of a metal on a surface: a small cluster, flat against heaped", "metal": "Nb", "atoms": 2, "substrate": "bare GaAs(110)", "series": ["Nb clusters on bare GaAs(110), by the number of atoms", "Clusters of 2 atoms on bare GaAs(110), by the metal", "Clusters of 2 Nb atoms, by the substrate"], "slab": "The slab was cut from the bulk crystal, with 5 atomic layers and a bare, relaxed back. The lowest 2 are held. Its cell has 60 atoms.", "method": "Plane-wave PAW DFT, with a dipole correction, a 2×2 k-mesh shifted off Γ and 0.03 eV of Gaussian smearing, from which the energies are extrapolated to none. r²SCAN+rVV10 (cutoff 450 eV) chose the structures. PBEsol (420 eV) and rev-vdW-DF2 (420 eV) relaxed those again wherever they give a value, with no wider search. All are on r²SCAN+rVV10's lattice. HSE06+D3(BJ) (420 eV) gives single points on r²SCAN+rVV10's structures. In the DFT code each final energy had a search for lower electronic states with collinear spins, which doesn't try every magnetic order. There is no spin–orbit, zero-point or thermal term, and no vibrations were calculated. The free atom is in each method's lowest state, which needn't be the real atom's.", "search": "The learned potentials PET-MAD-S v1.6.0 and PET-OMat-S v1.0.0 (with D3) and a third one relaxed 406 random, grown and altered starts, some of them as deep as the lone adatom, and any that split or came within 4.3 Å of its periodic image was dropped. r²SCAN+rVV10 at 450 eV on a 1×1 k-mesh shifted off Γ began to relax 32 of their low structures, and went on with 5, of which 4 had the full settings. A potential also chose some of the relaxations' steps, but every structure here ends on DFT's own forces (at most 0.06 eV/Å, or 0.08 in the other relaxed methods). In PBEsol and rev-vdW-DF2 the lone adatom is a lower one, at another site or spin than the one that is printed, from a separate search for its diffusion in the same cell. The clusters had no such search, so that is left out of the agreement on the binding's sign.", "definitions": "A cluster is heaped if an atom sits on top of others, or stands over 1.2 Å above one and clearly further from the slab, so an upright one counts. Any other is called flat, and can be tilted, puckered or even three-dimensional. Either may be a saddle. One under which a bond of the slab has parted counts apart, as reacted. Reactions, alloying and defects weren't searched for. But for their difference, the energies are of the lower of flat and heaped, and a positive binding is a gain.", "known_errors": "This method missed our own marks against measurements. In r²SCAN+rVV10, dimers' binding on metals had a median error of 47% (0.09 eV; always guessing the measured median gives 34%), too strong in 6 of 14, with the right sign in 10 of 11 changes over 0.1 eV. Lone atoms' binding, nearly all on metals, had a median error of 26% (0.53 eV; always guessing the measured median gives 15%), too strong in 21 of 26, with the right sign in 48 of 62 changes over 0.1 eV. Whether the flat cluster of six is the lower gave the observed wetting in 50 of 59 pairs, and wrongly said 'wets' in 9 and 'does not wet' in 0, while guessing that metals alone are wetted gets 50. No nitride, silica or passivated face was among these. A search of twice the effort from another seed, on 25 random pairs of this sort, ended over 0.1 eV lower for 8 of 129 structures and as much higher for 1 (by at most 1.2 eV, or 11% of that one's binding against free atoms). It found 6 forms that the first hadn't, and missed 3. With a denser mesh (and a metal one layer thicker) or a wider sheet, the binding per atom of 12 clusters of four against free atoms moved by at most 0.09 eV (2%). Heaped less flat moved by at most 0.11 eV (10% of its mean size), but for one case whose new search missed the lowest heap, by 2.0 eV.", "doubts": ["Some of these results are doubtful; see the notes after them."], "energies_eV": {"heaped less flat, for the whole cluster (positive if flat is lower)": {"r²SCAN+rVV10": -0.27, "PBEsol": 0.05, "rev-vdW-DF2": -0.23, "HSE06+D3(BJ)": -0.29}, "binding per atom, against lone adatoms": {"r²SCAN+rVV10": 0.5, "PBEsol": 0.64, "rev-vdW-DF2": 0.53, "HSE06+D3(BJ)": 0.44}, "binding of the last atom, against a lone adatom": {"r²SCAN+rVV10": 1.0, "PBEsol": 1.28, "rev-vdW-DF2": 1.06, "HSE06+D3(BJ)": 0.88}, "energy per atom over the bulk metal": {"r²SCAN+rVV10": 1.99, "PBEsol": 1.89, "rev-vdW-DF2": 1.86}, "binding per atom, against free atoms": {"r²SCAN+rVV10": 4.77, "PBEsol": 5.82, "rev-vdW-DF2": 5.48, "HSE06+D3(BJ)": 4.87}}, "agreement_on_the_sign": {"heaped less flat, for the whole cluster (positive if flat is lower)": "too close to tell, as a value is within 0.05 eV of zero", "binding per atom, against lone adatoms": "all 2 methods agree"}, "reacted_over_the_lowest_intact_in_r²SCAN+rVV10_eV": -0.36, "structures_in_r²SCAN+rVV10": {"surface_cell_ang": [[11.98, 0.0], [0.0, 11.3]], "flat": {"shape": "a line", "raised_atoms": 0, "distances_between_neighbours_ang": [2.89], "each_atom's_nearest_in_the_slab_ang": ["As 2.53, Ga 2.57, As 2.60, As 2.61, Ga 2.69, Ga 2.75", "Ga 2.51, Ga 2.54, As 2.54, As 2.66, As 2.71, Ga 2.75"], "heights_over_the_clean_slab's_highest_atom_but_H_ang": [-0.4, -0.15], "largest_move_of_a_slab_atom_but_H_ang": 0.9, "bader_charge_e": 1.98, "atoms'_Hirshfeld_moments_muB": [0.0, 0.0], "moment_of_the_cell_muB": 0.0, "highest_filled_and_lowest_empty_level_on_the_mesh_from_the_vacuum_eV": [-4.73, -4.08], "binding_within_the_cluster_lifted_off_and_frozen_eV": 1.65, "binding_of_that_frozen_cluster_to_the_slab_eV": 7.61, "distance_to_its_periodic_image_ang": 9.7, "atoms_from_its_middle_ang": ["Nb 1.20 0.80 -0.13", "Nb -1.20 -0.80 0.13"], "nearest_slab_atoms_ang": ["Ga -0.95 -3.14 -0.75", "As -0.42 0.51 -2.05", "Ga -2.82 -0.93 -1.83", "As -3.00 -2.45 0.82", "Ga 3.47 1.90 0.35", "As 0.97 3.34 0.34", "As 1.32 -1.77 0.32", "Ga -1.20 1.95 0.27", "Ga 1.56 -1.03 -2.15", "As 3.33 0.65 -1.98"]}, "heaped": {"shape": "a line", "raised_atoms": 1, "distances_between_neighbours_ang": [2.33], "each_atom's_nearest_in_the_slab_ang": ["Ga 2.59, Ga 2.59, As 2.82", "As 2.54, As 2.54, As 2.69, Ga 2.78"], "heights_over_the_clean_slab's_highest_atom_but_H_ang": [0.56, -1.51], "largest_move_of_a_slab_atom_but_H_ang": 1.17, "bader_charge_e": 1.59, "atoms'_Hirshfeld_moments_muB": [0.0, 0.0], "moment_of_the_cell_muB": 0.0, "highest_filled_and_lowest_empty_level_on_the_mesh_from_the_vacuum_eV": [-4.89, -3.89], "binding_within_the_cluster_lifted_off_and_frozen_eV": 3.03, "binding_of_that_frozen_cluster_to_the_slab_eV": 6.5, "distance_to_its_periodic_image_ang": 10.4, "atoms_from_its_middle_ang": ["Nb 0.00 -0.54 1.04", "Nb 0.00 0.54 -1.04"], "nearest_slab_atoms_ang": ["As 2.08 -0.66 -1.87", "As -2.08 -0.65 -1.87", "Ga 2.13 0.93 0.94", "Ga -2.13 0.93 0.93", "As -0.01 2.56 0.74", "Ga 0.00 -2.14 -1.79", "As 0.00 -3.30 0.44", "Ga 0.00 3.52 -1.53", "As 0.00 2.20 -3.71"]}, "reacted": {"shape": "a line", "distances_between_neighbours_ang": [2.47], "each_atom's_nearest_in_the_slab_ang": ["Ga 2.59, Ga 2.63, Ga 2.68, As 2.73", "As 2.45, As 2.51, As 2.52, Ga 2.78"], "heights_over_the_clean_slab's_highest_atom_but_H_ang": [0.56, -0.21], "slab_bonds_parted": {"As–Ga": 3}, "largest_move_of_a_slab_atom_but_H_ang": 3.25, "bader_charge_e": 1.69, "atoms'_Hirshfeld_moments_muB": [1.1, 0.1], "moment_of_the_cell_muB": 2.0, "highest_filled_and_lowest_empty_level_on_the_mesh_from_the_vacuum_eV": [-4.86, -4.33], "distance_to_its_periodic_image_ang": 10.0, "atoms_from_its_middle_ang": ["Nb 1.06 -0.51 0.39", "Nb -1.06 0.51 -0.39"], "nearest_slab_atoms_ang": ["As 0.00 1.78 1.43", "As -3.00 -1.08 -0.40", "As -0.94 1.86 -2.51", "Ga -0.60 -2.22 -0.65", "Ga 2.88 -1.97 -0.83", "Ga 1.12 0.20 -2.20", "Ga -3.02 0.38 -2.48", "Ga -0.77 3.42 -0.42"]}}, "states_in_HSE06+D3(BJ)": {"flat": {"moment_of_the_cell_muB": 0.0, "highest_filled_and_lowest_empty_level_on_the_mesh_from_the_vacuum_eV": [-4.85, -3.89]}, "heaped": {"moment_of_the_cell_muB": 0.0, "highest_filled_and_lowest_empty_level_on_the_mesh_from_the_vacuum_eV": [-5.01, -3.68]}, "clean slab": {"band_edges_from_the_vacuum_on_a_2x2_mesh_through_Gamma_eV": [-5.33, -4.0]}, "D3's_part_of_heaped_less_flat_which_can_jump_with_coordination_eV": 0.06}, "lone_adatom": {"binding_against_the_free_atom_eV": {"r²SCAN+rVV10": 4.27, "PBEsol": 5.17, "rev-vdW-DF2": 4.95, "HSE06+D3(BJ)": 4.43}, "in_r²SCAN+rVV10": {"each_atom's_nearest_in_the_slab_ang": ["Ga 2.56, As 2.69, Ga 2.72, As 2.77, As 2.79, Ga 2.83"], "heights_over_the_clean_slab's_highest_atom_but_H_ang": [-0.26], "largest_move_of_a_slab_atom_but_H_ang": 1.01, "bader_charge_e": 0.97, "atoms'_Hirshfeld_moments_muB": [2.0], "moment_of_the_cell_muB": 3.0, "highest_filled_and_lowest_empty_level_on_the_mesh_from_the_vacuum_eV": [-4.69, -3.88]}}, "free_atom's_unpaired_electrons": {"r²SCAN+rVV10": 5.0, "PBEsol": 5.0, "rev-vdW-DF2": 5.0, "HSE06+D3(BJ)": 5.0}, "bulk_metal_cohesive_energy_eV": {"r²SCAN+rVV10": 6.76, "PBEsol": 7.7, "rev-vdW-DF2": 7.34}, "clean_slab_in_r²SCAN+rVV10": {"band_edges_from_the_vacuum_on_a_2x2_mesh_through_Gamma_eV": [-5.17, -4.16]}, "notes_on_the_results": {"doubts": ["An atom of the heaped cluster lies 1.5 Å below the slab's highest atom but H, and so in the surface or a hollow of it.", "The lone adatom is only metastable. A separate search found one that stretches or opens a bond of the surface, and is more strongly bound by 0.40 eV in PBEsol (7% of its binding) and 0.26 eV in rev-vdW-DF2 (5% of its binding).", "With 2 Nb a reacted structure lies lower in r²SCAN+rVV10, so the intact ones that the energies use are only metastable.", "The program questioned the state or energy of the free atom in PBEsol (fractionally_occupied_shell) and the free atom in rev-vdW-DF2 (fractionally_occupied_shell)."]}, "run_times": ["relaxations with a learned potential, and not DFT, 6 runs (61 to 62 atoms): 1 to 9 s each on one shared H100.", "search for a cluster's structures on the learned potential PET-MAD-S v1.6.0, 2 runs (61 to 62 atoms): 219 to 322 s each on 8 vCPUs (AMD EPYC).", "search for a cluster's structures on the learned potential PET-OMat-S v1.0.0, 2 runs (61 to 62 atoms): 174 to 283 s each on 8 vCPUs (AMD EPYC).", "r²SCAN+rVV10 points of a first look at a cluster, in the DFT code, 15 runs (61 to 62 atoms): 12 to 23 s each on one H100.", "r²SCAN+rVV10 points of a first look at a cluster (first steps chosen on PET-MAD-S v1.6.0, corrected to them), in the DFT code, 11 runs (61 to 62 atoms): 20 to 37 s each on one H100.", "r²SCAN+rVV10 points of a first look at a cluster (first steps chosen on PET-OMat-S v1.0.0, corrected to them), in the DFT code, 13 runs (61 to 62 atoms): 19 to 48 s each on one H100.", "r²SCAN+rVV10 points that relax a cluster (first steps chosen on PET-OMat-S v1.0.0, corrected to them), in the DFT code, 2 runs (61 to 62 atoms): 15 to 20 s each on one H100.", "r²SCAN+rVV10 points that relax a cluster, in the DFT code (62 atoms): 12 s on one H100.", "r²SCAN+rVV10 points that relax a cluster (first steps chosen on PET-MAD-S v1.6.0, corrected to them), in the DFT code, 3 runs (61 to 62 atoms): 15 to 26 s each on one H100.", "r²SCAN+rVV10 points that relax a cluster, with the search for lower states (first steps chosen on PET-OMat-S v1.0.0, corrected to them), in the DFT code (62 atoms): 28 s on one H100.", "r²SCAN+rVV10 points that relax a cluster, with the search for lower states, in the DFT code, 3 runs (61 to 62 atoms): 21 to 32 s each on one H100.", "r²SCAN+rVV10 points that relax a cluster, with the search for lower states (first steps chosen on PET-MAD-S v1.6.0, corrected to them), in the DFT code, 3 runs (61 to 62 atoms): 28 to 48 s each on one H100.", "search for a cluster's structures at the lone adatom's depth, on the learned potential PET-MAD-S v1.6.0, 3 runs (62 atoms): 60 to 77 s each on 16 vCPUs (AMD EPYC).", "search for a cluster's structures at the lone adatom's depth, on the learned potential PET-OMat-S v1.0.0, 3 runs (62 atoms): 60 to 65 s each on 16 vCPUs (AMD EPYC).", "PBEsol points that relax a cluster, with the search for lower states (first steps chosen on PET-MAD-S v1.6.0, corrected to them), in the DFT code (62 atoms): 33 s on one H100.", "rev-vdW-DF2 points that relax a cluster, with the search for lower states (first steps chosen on PET-MAD-S v1.6.0, corrected to them), in the DFT code (62 atoms): 35 s on one H100.", "HSE06+D3(BJ) single point of a cluster on its slab, with the search for lower states, in the DFT code, 3 runs (61 to 62 atoms): 47 to 102 s each on one H100.", "r²SCAN+rVV10 single points of a cluster lifted off its slab, with the search for lower states, in the DFT code, 2 runs (2 atoms): 19 to 23 s each on one H100.", "PBEsol points that relax a cluster, with the search for lower states, in the DFT code, 2 runs (61 to 62 atoms): 21 to 35 s each on one H100.", "rev-vdW-DF2 points that relax a cluster, with the search for lower states, in the DFT code, 2 runs (61 to 62 atoms): 19 to 32 s each on one H100.", "r²SCAN+rVV10 relaxation of a clean slab (60 atoms): 111 s on 16 vCPUs (AMD EPYC).", "test of whether clusters break a slab's bonds, on the learned potential PET-MAD-S v1.6.0 (64 atoms): 159 s on 4 vCPUs (AMD EPYC).", "test of whether clusters break a slab's bonds, on the learned potential PET-OMat-S v1.0.0 (64 atoms): 144 s on 4 vCPUs (AMD EPYC).", "drawing of a cluster's random starts, 14 runs (61 to 66 atoms): 2 to 5 s each on 4 vCPUs (AMD EPYC).", "PBEsol relaxation of a clean slab, 2 runs (60 atoms): 14 to 120 s each on 16 vCPUs (AMD EPYC).", "rev-vdW-DF2 relaxation of a clean slab, 2 runs (60 atoms): 21 to 249 s each on 16 vCPUs (AMD EPYC, Intel Xeon).", "r²SCAN+rVV10 single point of a clean slab, with the search for lower states, in the DFT code (60 atoms): 86 s on 16 vCPUs (AMD EPYC).", "r²SCAN+rVV10 states of a free atom in the DFT code (1 atoms): 89 s on 8 vCPUs (AMD EPYC).", "r²SCAN+rVV10 relaxation of a bulk metal in the DFT code (1 atoms): 10 s on 8 vCPUs (AMD EPYC).", "r²SCAN+rVV10 single point of a clean slab, for its band edges, in the DFT code (60 atoms): 9 s on one H200.", "PBEsol single point of a clean slab, with the search for lower states, in the DFT code (60 atoms): 54 s on 16 vCPUs (AMD EPYC).", "PBEsol states of a free atom in the DFT code (1 atoms): 28 s on 8 vCPUs (AMD EPYC).", "PBEsol relaxation of a bulk metal in the DFT code (1 atoms): 8 s on 8 vCPUs (AMD EPYC).", "rev-vdW-DF2 single point of a clean slab, with the search for lower states, in the DFT code (60 atoms): 70 s on 16 vCPUs (AMD EPYC).", "rev-vdW-DF2 states of a free atom in the DFT code (1 atoms): 267 s on 8 vCPUs (AMD EPYC).", "rev-vdW-DF2 relaxation of a bulk metal in the DFT code (1 atoms): 9 s on 8 vCPUs (AMD EPYC).", "HSE06+D3(BJ) single point of a clean slab, with the search for lower states, in the DFT code (60 atoms): 43 s on one H200.", "HSE06+D3(BJ) states of a free atom in the DFT code (1 atoms): 329 s on 8 vCPUs (AMD EPYC 9755).", "HSE06+D3(BJ) single point of a clean slab, for its band edges, in the DFT code (60 atoms): 15 s on one H200."]}